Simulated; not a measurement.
{"material": "Cmcm Gd₃NbO₇(100) on Fd-3m La₂Hf₂O₇(110)", "family": "junctions of semiconductors and insulators", "design": {"substrate": "La2Hf2O7", "film": "Gd3NbO7", "fit": 1}, "method": "One abrupt interface between two stoichiometric slabs in vacuum, at 0 K, with the film strained to the substrate. Indices are on the axes of each space group's standard setting. Each crystal was relaxed beforehand in r²SCAN+rVV10 in VASP. The learned potential PET-MAD ranked its faces and endings, and with D3 chose the arrangement, and but for magnetic metals and some other magnets set the film's thinning and inner displacements and each slab's far face, which DFT holds as they are. r²SCAN+rVV10 in our DFT code (PAW, 480 eV, dipole correction) relaxed up to 6 Å on each side of the interface, and the same atoms of each slab alone, for up to three pairs of endings. The values are those of the pair with the highest work of separation less the cost of its two cuts, which is the potential's less what the bare slabs gain in DFT. Band edges are those of the unstrained bulk crystals in HSE06, plus any spin–orbit shift from r²SCAN in VASP, lined up by the atoms' potentials in each slab's middle, and followed to the interface along any field there.", "check_against_measurements": {"summary": "The valence offsets were compared with published measurements on 103 pairs, whatever face was measured, and the conduction offsets on 40, many of them derived from measured gaps. They were 0.91 and 0.93 eV off (root mean square). Half of the valence offsets were within 0.38 eV, but 19 missed by over 1 eV, and the worst by 3.9 eV. Sorted afterwards, those with a face that is said to be made neutral by a partly filled plane, or with a warning of a field, did no better than predicting no change, and those with a gap of over 6 eV were about 1.2 eV off. The work and the dipole are unchecked. About a fifth of the library was added after this comparison: most of its magnets, ordered alloys and semimetals, every crystal of over 24 atoms, and those with Pr, Nd or a noble gas.", "properties": {"valence offset": {"bar": "missed, with a mean error in a change of 0.92 eV, against a bar of 0.35 and 1.76 for predicting no change", "least_change_taken_as_resolved": "0.95 eV"}, "conduction offset": {"bar": "missed, with a mean error in a change of 0.70 eV, against a bar of 0.35 and 1.42 for predicting no change", "least_change_taken_as_resolved": "0.95 eV"}}}, "known_limit": "Where our DFT code holds a lanthanide's 4f shell in the core, it uses pslibrary's PAW files with an added f projector. That projector was set by agreement with VASP, so a repeat in VASP isn't wholly independent. Our DFT code often warns that a k-mesh, which is shifted off Γ, lacks the crystal's symmetry. For 107 bulk crystals with that warning, the HSE06 gaps were within 0.1 eV of VASP's. Its effect on the slabs is untested.", "warnings": ["The 4f electrons of Gd are held in the core, as for a trivalent atom, by pslibrary's PAW files with an added f projector that was set by agreement with VASP.", "Nothing tests how far the two crystals would react in time, or whether this interface could be grown. Other faces, endings or oxygen contents can give very different values."], "caution": "Some of these results are doubtful; see the notes after them.", "substrate": {"formula": "La2Hf2O7", "space_group": "Fd-3m", "lattice_lengths_A": [10.736, 10.736, 10.736], "face": "(110)", "cells_in_the_ending": 1, "outer_planes_before_relaxing": "O₂, LaHf at 0.3 Å, O₂ at 0.7 Å, La₂Hf₂O₆ at 2.2 Å (the cut goes through a plane of O₄, and leaves it partly filled, with O₂)", "on_the_relaxed_bare_face": "each element's outermost atom lies at a depth of 0.0 Å for O, 0.2 Å for La and 0.3 Å for Hf", "hse06_gap_eV": 5.9, "r2scan_rvv10_gap_without_spin_orbit_coupling_eV": 4.76, "spin_orbit_coupling_included": true, "bare_ionisation_energy_eV": 6.66, "bare_electron_affinity_eV": 0.76}, "film": {"formula": "Gd3NbO7", "space_group": "Cmcm", "lattice_lengths_A": [7.429, 10.543, 7.512], "face": "(100)", "cells_in_the_ending": 1, "outer_planes_before_relaxing": "Gd₂, O₄ at 0.5 Å, Gd₂Nb₂O₆ at 2.0 Å (the cut goes through a plane of Gd₄O₄, and leaves it partly filled, with Gd₂)", "on_the_relaxed_bare_face": "each element's outermost atom lies at a depth of 0.0 Å for O, 0.2 Å for Gd and 1.7 Å for Nb", "note": "The lattice lengths are the unstrained crystal's, and the bare levels the strained film's.", "hse06_gap_eV": 4.26, "r2scan_rvv10_gap_without_spin_orbit_coupling_eV": 3.24, "spin_orbit_coupling_included": true, "bare_ionisation_energy_eV": 5.46, "bare_electron_affinity_eV": 1.2}, "fit": "1 cell of Gd₃NbO₇(100) on 1 of La₂Hf₂O₇(110), with [001] along [1-10], in 81.5 Å² and 220 atoms; the film is strained by +1.8% and +1.1% in the plane and +0.4% along its normal", "values": {"valence_offset_eV": 0.23, "conduction_offset_eV": -1.42, "work_of_separation_J_per_m2": 1.9, "shortest_distance_across_A": 2.13, "interface_dipole_eV": -0.98, "alignment": "straddling (type I), with the lower conduction edge in Gd₃NbO₇ and the higher valence edge in Gd₃NbO₇"}, "standard_errors": {}, "definitions": {"valence_offset_eV": "The film's valence edge less the substrate's.", "conduction_offset_eV": "The film's conduction edge less the substrate's.", "work_of_separation_J_per_m2": "The energy to part the interface into two relaxed slabs, with the film still strained.", "shortest_distance_across_A": "The shortest distance between an atom of the substrate and one of the film.", "interface_dipole_eV": "How far joining raises the film's levels against the substrate's, from where a common vacuum level puts them."}, "search": ["the learned potential PET-MAD, with D3's dispersion, relaxed 48 placings of 3 pairs of endings, and has a work of separation of 1.93 J/m² for this one", "La₂Hf₂O₇ ends, before relaxing and in one cell of its face, in O₂, LaHf at 0.3 Å, O₂ at 0.7 Å, La₂Hf₂O₆ at 2.2 Å (the cut goes through a plane of O₄, and leaves it partly filled, with O₂)", "Gd₃NbO₇ ends, before relaxing and in one cell of its face, in Gd₂, O₄ at 0.5 Å, Gd₂Nb₂O₆ at 2.0 Å (the cut goes through a plane of Gd₄O₄, and leaves it partly filled, with Gd₂)", "the potential has no spin, and was given Y in place of Gd"], "other_endings": ["in the same DFT with Gd₃NbO₇ ending in Gd₂O₄, Gd₂Nb₂O₆ at 1.7 Å (the cut goes through a plane of Gd₄O₄, and leaves it partly filled, with Gd₂O₄), which ranks 0.35 J/m² behind: valence offset +0.32 eV, conduction offset −1.33 eV, dipole −1.49 eV and work of separation 1.55 J/m², with a bare ionisation energy of 4.86 eV for Gd₃NbO₇ and O–Hf nearest across (its joined cell's furthest atom, of La, moved 1.29 Å; less sure, for a field in a slab, a rearranged joined cell, the start of a reaction or of mixing and a slab that may have changed form)", "in the same DFT with Gd₃NbO₇ ending in O, Gd₂O₃ at 0.7 Å, Gd₂Nb₂O₆ at 2.3 Å (the cut goes through a plane of Gd₂O₄, and leaves it partly filled, with O), which ranks 0.75 J/m² behind: valence offset +0.17 eV, conduction offset −1.47 eV, dipole −0.94 eV and work of separation 1.11 J/m², with a bare ionisation energy of 5.55 eV for Gd₃NbO₇ and O–Hf nearest across (its joined cell's furthest atom, of O, moved 1.07 Å; less sure, for a field in a slab and a slab that may have changed form)"], "bonding": "shortest distance across 2.13 Å (O–Hf, the film's atom first); contacts within 1.17 times their covalent radii and 0.7 Å of both atoms' shortest: O–Hf 3.7 per nm² at 2.13–2.23 Å, O–La 1.2 per nm² at 2.19 Å, Gd–O 8.6 per nm² at 2.29–2.85 Å", "structure": {"cell_A": [[7.592, 0.0, 0.0], [0.0, 10.736, 0.0], [0.0, 0.0, 51.2]], "symbols": "O O La Hf O O La La Hf Hf O O O O O O O O O O La La Hf Hf O O O O La La Hf Hf O O O O O O O O O O La La Hf Hf O O O O La La Hf Hf O O O O O O O O O O La La Hf Hf O O O O La La Hf Hf O O O O O O O O O O La La Hf Hf O O O O La La Hf Hf O O O O O O O O La Hf O O Gd Gd O O O O Gd Gd Nb Nb O O O O O O O O O O Gd Gd Gd Gd O O O O Gd Gd Nb Nb O O O O O O O O O O Gd Gd Gd Gd O O O O Gd Gd Nb Nb O O O O O O O O O O Gd Gd Gd Gd O O O O Gd Gd Nb Nb O O O O O O O O O O Gd Gd Gd Gd O O O O Gd Gd Nb Nb O O O O O O O O O O Gd Gd", "substrate_atoms": 110, "positions_from_the_learned_potential_A": [[5.9, 8.11, 6.7], [1.69, 8.11, 6.7], [3.79, 9.57, 6.91], [7.59, 9.23, 7.04], [1.48, 0.01, 7.26], [6.12, 0.01, 7.26], [1.92, 6.7, 8.67], [5.67, 6.7, 8.67], [1.8, 1.2, 8.86], [5.79, 1.2, 8.86], [3.79, 8.3, 8.73], [0.0, 5.51, 8.81], [0.0, 2.12, 8.79], [3.8, 0.72, 8.54], [0.0, 8.55, 8.85], [3.8, 5.18, 8.78], [1.58, 10.7, 10.36], [2.26, 2.7, 10.22], [5.34, 2.7, 10.22], [6.01, 10.7, 10.36], [7.59, 4.04, 10.52], [3.8, 9.26, 10.77], [7.59, 9.32, 10.75], [3.79, 4.1, 10.55], [6.01, 8.07, 11.04], [5.35, 5.36, 11.05], [2.24, 5.36, 11.05], [1.58, 8.07, 11.04], [5.69, 1.34, 12.57], [1.9, 1.34, 12.57], [5.69, 6.71, 12.57], [1.9, 6.71, 12.57], [7.59, 2.68, 12.57], [3.8, 10.74, 12.57], [3.8, 7.57, 12.57], [0.0, 5.85, 12.57], [3.8, 3.16, 12.57], [0.0, 10.26, 12.57], [5.35, 5.37, 14.13], [6.03, 8.05, 14.13], [1.56, 8.05, 14.13], [2.24, 5.37, 14.13], [3.8, 9.39, 14.47], [0.0, 4.03, 14.47], [3.8, 4.03, 14.47], [0.0, 9.39, 14.47], [2.24, 2.68, 14.81], [1.56, 10.74, 14.81], [6.03, 10.74, 14.81], [5.35, 2.68, 14.81], [1.9, 6.71, 16.37], [5.69, 6.71, 16.37], [1.9, 1.34, 16.37], [5.69, 1.34, 16.37], [3.8, 8.05, 16.37], [0.0, 5.37, 16.37], [0.0, 2.2, 16.37], [3.8, 0.48, 16.37], [0.0, 8.53, 16.37], [3.8, 4.89, 16.37], [1.56, 0.0, 17.92], [2.24, 2.68, 17.92], [5.35, 2.68, 17.92], [6.03, 0.0, 17.92], [0.0, 4.03, 18.26], [3.8, 9.39, 18.26], [0.0, 9.39, 18.26], [3.8, 4.03, 18.26], [6.03, 8.05, 18.6], [5.35, 5.37, 18.6], [2.24, 5.37, 18.6], [1.56, 8.05, 18.6], [5.69, 1.39, 20.18], [1.9, 1.38, 20.19], [5.71, 6.69, 20.16], [1.88, 6.7, 20.13], [0.0, 2.73, 20.25], [3.8, 0.04, 20.13], [3.79, 7.57, 20.14], [7.59, 5.89, 20.1], [3.8, 3.16, 20.19], [0.0, 10.28, 20.16], [5.4, 5.33, 21.7], [6.0, 8.1, 21.64], [1.58, 8.1, 21.64], [2.19, 5.31, 21.65], [3.83, 9.34, 21.96], [0.02, 3.94, 22.3], [3.79, 4.05, 22.16], [7.57, 9.41, 22.04], [2.25, 2.69, 22.55], [1.57, 0.01, 22.43], [6.02, 0.03, 22.4], [5.37, 2.73, 22.54], [1.95, 6.69, 23.71], [5.58, 6.57, 23.91], [1.88, 1.26, 24.03], [5.74, 1.33, 24.01], [3.8, 8.11, 23.87], [0.03, 5.32, 24.23], [0.02, 2.09, 23.99], [3.82, 0.6, 24.05], [7.57, 8.27, 23.78], [3.75, 5.12, 23.87], [1.42, 10.41, 25.35], [6.27, 10.46, 25.28], [3.96, 9.6, 25.69], [0.02, 8.86, 25.7], [5.87, 7.84, 26.03], [1.52, 7.5, 26.02], [4.49, 5.32, 43.94], [3.84, 0.92, 44.3], [2.6, 4.52, 43.75], [5.19, 3.34, 44.5], [1.87, 1.83, 44.27], [5.94, 0.96, 43.44], [5.92, 8.33, 42.36], [1.88, 8.42, 42.45], [5.85, 2.71, 42.8], [1.92, 3.01, 42.83], [3.45, 10.03, 43.08], [7.5, 6.91, 42.88], [3.8, 2.22, 42.56], [0.01, 3.52, 42.71], [3.92, 7.11, 42.76], [0.12, 9.58, 42.43], [1.68, 1.67, 41.25], [5.82, 1.99, 40.96], [2.02, 4.33, 41.14], [5.25, 4.63, 42.03], [3.8, 0.55, 41.01], [7.55, 5.45, 41.26], [7.44, 0.36, 40.91], [3.69, 5.82, 40.78], [2.32, 9.62, 40.45], [5.43, 9.7, 40.6], [1.6, 7.04, 40.56], [5.95, 7.02, 40.54], [5.66, 2.99, 38.8], [1.87, 2.96, 39.33], [5.64, 8.33, 39.03], [1.84, 8.35, 39.11], [3.79, 4.5, 39.07], [0.0, 1.45, 39.07], [3.77, 7.63, 39.07], [7.57, 9.05, 39.07], [3.78, 1.62, 39.07], [7.57, 4.32, 39.07], [1.7, 7.01, 37.56], [5.98, 6.95, 37.74], [2.07, 9.66, 37.55], [5.38, 9.73, 37.73], [3.83, 5.82, 37.33], [7.52, 0.13, 37.33], [0.03, 5.49, 37.08], [3.73, 0.45, 37.09], [2.18, 4.36, 36.68], [5.49, 4.3, 36.86], [1.59, 1.58, 36.69], [5.86, 1.66, 36.87], [5.66, 8.36, 35.07], [1.87, 8.33, 35.6], [5.64, 2.96, 35.3], [1.84, 2.98, 35.38], [3.79, 9.87, 35.34], [0.0, 6.82, 35.34], [3.77, 2.26, 35.34], [7.57, 3.68, 35.34], [3.78, 6.99, 35.34], [7.57, 9.69, 35.34], [1.7, 1.64, 33.83], [5.98, 1.58, 34.01], [2.07, 4.29, 33.82], [5.38, 4.36, 34.0], [3.83, 0.45, 33.6], [7.52, 5.49, 33.6], [0.03, 0.12, 33.35], [3.73, 5.82, 33.36], [2.18, 9.73, 32.95], [5.49, 9.67, 33.13], [1.59, 6.95, 32.96], [5.86, 7.02, 33.14], [5.65, 2.98, 31.65], [1.88, 2.97, 31.89], [5.63, 8.3, 31.65], [1.85, 8.33, 31.68], [3.82, 4.4, 31.66], [7.51, 1.42, 31.5], [3.79, 7.78, 31.75], [7.59, 9.08, 31.65], [3.84, 1.5, 31.51], [7.5, 4.23, 31.83], [1.73, 6.78, 30.26], [6.15, 6.94, 30.43], [2.09, 9.53, 30.05], [5.44, 9.59, 30.13], [3.59, 5.16, 29.61], [7.58, 10.72, 29.84], [0.04, 5.28, 29.87], [3.8, 0.35, 29.42], [1.79, 3.77, 29.77], [5.69, 4.01, 29.57], [1.53, 1.18, 28.6], [6.14, 1.22, 28.56], [5.7, 7.97, 28.35], [1.99, 7.96, 28.34], [5.63, 3.14, 27.68], [2.05, 2.94, 27.8], [3.79, 9.56, 27.86], [7.56, 6.65, 28.13], [3.85, 2.57, 28.35], [0.03, 3.3, 27.59], [3.88, 6.91, 28.46], [0.01, 9.51, 27.73], [1.95, 2.21, 26.04], [5.64, 2.15, 26.0], [2.21, 4.78, 27.41], [5.62, 4.78, 26.84], [0.24, 5.34, 26.48], [7.56, 0.96, 26.76]], "relaxed_positions_A": [[5.9, 8.11, 6.7], [1.69, 8.11, 6.7], [3.79, 9.57, 6.91], [7.59, 9.23, 7.04], [1.48, 0.01, 7.26], [6.12, 0.01, 7.26], [1.92, 6.7, 8.67], [5.67, 6.7, 8.67], [1.8, 1.2, 8.86], [5.79, 1.2, 8.86], [3.79, 8.3, 8.73], [0.0, 5.51, 8.81], [0.0, 2.12, 8.79], [3.8, 0.72, 8.54], [0.0, 8.55, 8.85], [3.8, 5.18, 8.78], [1.58, 10.7, 10.36], [2.26, 2.7, 10.22], [5.34, 2.7, 10.22], [6.01, 10.7, 10.36], [7.59, 4.04, 10.52], [3.8, 9.26, 10.77], [7.59, 9.32, 10.75], [3.79, 4.1, 10.55], [6.01, 8.07, 11.04], [5.35, 5.36, 11.05], [2.24, 5.36, 11.05], [1.58, 8.07, 11.04], [5.69, 1.34, 12.57], [1.9, 1.34, 12.57], [5.69, 6.71, 12.57], [1.9, 6.71, 12.57], [7.59, 2.68, 12.57], [3.8, 10.74, 12.57], [3.8, 7.57, 12.57], [0.0, 5.85, 12.57], [3.8, 3.16, 12.57], [0.0, 10.26, 12.57], [5.35, 5.37, 14.13], [6.03, 8.05, 14.13], [1.56, 8.05, 14.13], [2.24, 5.37, 14.13], [3.8, 9.39, 14.47], [0.0, 4.03, 14.47], [3.8, 4.03, 14.47], [0.0, 9.39, 14.47], [2.24, 2.68, 14.81], [1.56, 10.74, 14.81], [6.03, 10.74, 14.81], [5.35, 2.68, 14.81], [1.9, 6.71, 16.37], [5.69, 6.71, 16.37], [1.9, 1.34, 16.37], [5.69, 1.34, 16.37], [3.8, 8.05, 16.37], [0.0, 5.37, 16.37], [0.0, 2.2, 16.37], [3.8, 0.48, 16.37], [0.0, 8.53, 16.37], [3.8, 4.89, 16.37], [1.56, 0.0, 17.92], [2.24, 2.68, 17.92], [5.35, 2.68, 17.92], [6.03, 0.0, 17.92], [0.0, 4.03, 18.26], [3.8, 9.39, 18.26], [0.0, 9.39, 18.26], [3.8, 4.03, 18.26], [6.03, 8.05, 18.6], [5.35, 5.37, 18.6], [2.24, 5.37, 18.6], [1.56, 8.05, 18.6], [5.69, 1.39, 20.17], [1.9, 1.39, 20.18], [5.71, 6.69, 20.15], [1.88, 6.7, 20.13], [0.0, 2.74, 20.25], [3.8, 0.05, 20.13], [3.79, 7.57, 20.15], [7.59, 5.89, 20.12], [3.8, 3.16, 20.2], [0.0, 10.28, 20.16], [5.4, 5.32, 21.69], [6.0, 8.09, 21.66], [1.58, 8.09, 21.65], [2.19, 5.31, 21.66], [3.81, 9.36, 21.98], [0.01, 3.94, 22.3], [3.79, 4.06, 22.17], [7.58, 9.41, 22.04], [2.24, 2.7, 22.56], [1.56, 0.02, 22.43], [6.03, 0.03, 22.4], [5.38, 2.72, 22.55], [1.95, 6.69, 23.74], [5.6, 6.63, 23.85], [1.89, 1.27, 24.02], [5.72, 1.31, 24.01], [3.79, 8.13, 23.89], [0.01, 5.34, 24.22], [0.02, 2.04, 24.1], [3.81, 0.58, 24.04], [7.59, 8.3, 23.79], [3.77, 5.14, 23.87], [1.43, 10.41, 25.35], [6.24, 10.44, 25.29], [3.91, 9.59, 25.71], [0.02, 8.86, 25.72], [5.93, 7.75, 26.04], [1.51, 7.5, 26.04], [4.51, 5.33, 44.04], [3.85, 0.93, 44.41], [2.61, 4.52, 43.86], [5.21, 3.35, 44.61], [1.88, 1.83, 44.38], [5.95, 0.97, 43.55], [5.93, 8.34, 42.47], [1.89, 8.42, 42.56], [5.86, 2.72, 42.91], [1.93, 3.02, 42.94], [3.47, 10.03, 43.19], [7.52, 6.91, 42.99], [3.81, 2.23, 42.67], [0.03, 3.52, 42.82], [3.93, 7.11, 42.87], [0.13, 9.58, 42.54], [1.7, 1.68, 41.36], [5.84, 1.99, 41.07], [2.03, 4.34, 41.25], [5.26, 4.64, 42.14], [3.81, 0.55, 41.11], [7.57, 5.45, 41.37], [7.46, 0.36, 41.02], [3.71, 5.82, 40.89], [2.34, 9.62, 40.56], [5.44, 9.7, 40.71], [1.62, 7.05, 40.67], [5.96, 7.02, 40.65], [5.68, 3.0, 38.91], [1.88, 2.96, 39.44], [5.66, 8.33, 39.14], [1.86, 8.35, 39.22], [3.81, 4.5, 39.18], [0.01, 1.45, 39.18], [3.79, 7.64, 39.18], [7.58, 9.05, 39.18], [3.79, 1.63, 39.18], [7.59, 4.33, 39.18], [1.71, 7.02, 37.67], [5.99, 6.95, 37.85], [2.08, 9.67, 37.66], [5.4, 9.73, 37.84], [3.84, 5.83, 37.43], [7.54, 0.13, 37.44], [0.05, 5.49, 37.19], [3.74, 0.45, 37.2], [2.19, 4.36, 36.79], [5.51, 4.3, 36.97], [1.6, 1.59, 36.8], [5.88, 1.66, 36.98], [5.68, 8.36, 35.18], [1.88, 8.33, 35.71], [5.66, 2.97, 35.41], [1.86, 2.98, 35.49], [3.81, 9.87, 35.45], [0.01, 6.82, 35.45], [3.79, 2.27, 35.45], [7.58, 3.69, 35.45], [3.79, 7.0, 35.45], [7.59, 9.7, 35.45], [1.71, 1.65, 33.94], [5.99, 1.58, 34.12], [2.08, 4.3, 33.93], [5.4, 4.37, 34.11], [3.84, 0.46, 33.71], [7.54, 5.5, 33.71], [0.05, 0.12, 33.46], [3.74, 5.82, 33.47], [2.19, 9.73, 33.06], [5.51, 9.67, 33.24], [1.6, 6.96, 33.07], [5.88, 7.03, 33.25], [5.67, 2.96, 31.74], [1.9, 2.97, 31.95], [5.7, 8.31, 31.73], [1.92, 8.31, 31.76], [3.82, 4.39, 31.73], [7.54, 1.43, 31.57], [3.81, 7.81, 31.85], [7.6, 9.06, 31.74], [3.84, 1.49, 31.57], [7.54, 4.23, 31.91], [1.71, 6.83, 30.37], [6.09, 6.92, 30.51], [2.1, 9.56, 30.14], [5.46, 9.59, 30.22], [3.68, 5.07, 29.6], [7.6, 10.72, 29.9], [0.06, 5.27, 29.93], [3.79, 0.39, 29.48], [1.79, 3.75, 29.8], [5.75, 3.93, 29.66], [1.54, 1.19, 28.62], [6.1, 1.22, 28.61], [5.68, 8.0, 28.41], [1.97, 7.97, 28.4], [5.61, 3.07, 27.72], [2.01, 2.97, 27.81], [3.81, 9.54, 27.89], [7.56, 6.7, 28.21], [3.82, 2.64, 28.41], [0.02, 3.27, 27.56], [3.86, 6.9, 28.52], [0.01, 9.54, 27.73], [2.0, 2.22, 26.05], [5.58, 2.16, 26.02], [2.15, 4.82, 27.46], [5.56, 4.79, 27.05], [0.14, 5.39, 26.51], [7.58, 0.96, 26.74]], "largest_force_eV_per_A": 0.071}, "notes_on_the_results": {"warnings": ["La₂Hf₂O₇'s bare levels, and so the dipole, are those of its partly filled plane, and may be far from a real surface's. So may the line-up, where the crystals hardly bond.", "The slab of Gd₃NbO₇ carries a field, by which its levels are put 0.18 eV lower at the interface than in its middle. The values are less sure for that.", "Gd₃NbO₇'s bare levels, and so the dipole, are those of its partly filled plane, and may be far from a real surface's. So may the line-up, where the crystals hardly bond.", "In the joined cell, through much of the slab of Gd₃NbO₇, some distances between neighbours have changed by about 0.4 Å beyond any strain, so it may no longer have the structure that is named."]}, "run_times": ["structure search with the learned potential PET-MAD and D3 (220 atoms): 1,211 s on 16 vCPUs (AMD EPYC).", "r²SCAN+rVV10 potentials and edges of a bulk crystal in our DFT code (22 atoms): 9 s on 16 vCPUs (AMD EPYC).", "HSE06 band edges of a bulk crystal in our DFT code (22 atoms): 20 s on 60 vCPUs (AMD EPYC).", "r²SCAN+rVV10 potentials and edges of a bulk crystal in our DFT code (22 atoms): 8 s on 16 vCPUs (AMD EPYC).", "HSE06 band edges of a bulk crystal in our DFT code (22 atoms): 48 s on 60 vCPUs (AMD EPYC).", "r²SCAN+rVV10 relaxation of a slab in our DFT code, 9 runs (110 to 220 atoms): 362 to 5,433 s each on 16 vCPUs (AMD EPYC, Intel Xeon).", "r²SCAN+rVV10 single point of a slab in our DFT code, 6 runs (110 to 220 atoms): 127 to 3,258 s each on 16 vCPUs (AMD EPYC, Intel Xeon).", "r²SCAN+rVV10 relaxation of a slab in our DFT code (110 atoms): 165 s on 16 vCPUs (Intel Xeon).", "r²SCAN+rVV10 single point of a slab in our DFT code (110 atoms): 80 s on 16 vCPUs (AMD EPYC)."]}